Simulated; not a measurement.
{"property": "segregation of a dopant, solute or vacancy to a planar fault", "host": "Au", "host_structure": "fcc", "fault": "coherent twin boundary on (1 1 1)", "guest": "interstitial C", "series": ["Interstitials at the coherent twin boundary on (1 1 1) in fcc Au"], "definition": "A segregation energy is that of the cell with the guest at a site, less that with it at the reference, 6.5 Å from the fault's middle. A negative one means that the fault binds the guest.", "method": "r²SCAN in VASP 6.6.1, with plane waves and PAW, in a fixed periodic cell of 168 sites, in which the faults lie 17 Å apart and the guest 10.1 Å from its images. The learned potential PET-MAD, which knows no charge, relaxed 11 starts, in the empty spheres near the fault and far from it. r²SCAN relaxed every atom from 6 starts, among them the potential's lowest forms, with no shake to break a start's symmetry. It took the PAW files Au and C, and our own optimiser moved the atoms. Any Bader charges are critic2's, on VASP's grid, and any moments are within the PAW spheres. The plane waves had a cutoff of 500 eV, with Gaussian smearing of 0.2 eV, and energies are taken to zero width. It was relaxed on 4×4×1 k-points, and its energy is on 6×6×2. Each final structure was run with and without spin, on the coarser mesh, and the lower state kept. PBEsol and RPBE repeated the main sites as single points on r²SCAN's structures, at 500 and 500 eV. The structures were scaled by 0.989 for PBEsol and 1.017 for RPBE, which brings the pure host to that functional's own volume. There is no spin–orbit coupling, and no vibration or temperature. Neighbours are listed out to 3.56 Å, or to 1.22 times the nearest one's distance if that is more. The clean fault's and the perfect crystal's values are from smaller cells, with their own meshes and cutoffs.", "known_errors": "These segregation energies haven't been checked against measurements. Wider or longer cells, or denser k-meshes, moved the energies of ten substitutional solutes in nonmagnetic elemental metals by 0.005 eV (5%) on average, and at most by 0.02. Larger cells weren't tried in compounds. A search with three times the starts and no symmetry changed one of 13 cases drawn at random, none of them an interstitial, by over 0.01 eV. That was Ni in TiN, by 0.06, which can leave its site in several directions. A metal's expansion is an estimate, corrected by the finer mesh's stress and a guessed stiffness, and can differ by 0.05 Å from its relaxed structure's. Any checks and tests that are quoted were made in another program, our DFT code, on like cells. On six nonmagnetic solutes in metals, the two programs' segregation energies differed on average by 0.005 eV (6%) in r²SCAN, and 0.006 (9%) in PBEsol and RPBE.", "segregation_energy_on_the_lowest_site_found_in_the_fault's_own_layers_eV": {"r2SCAN": -0.081, "PBEsol": -0.094, "RPBE": -0.069}, "agreement": "The methods agree on the sign. They span 0.025, or 31% of their mean size.", "sites": [{"height_ang": 1.09, "segregation_energy_eV": {"r2SCAN": -0.031}, "r2SCAN": {"neighbours_ang": "3 Au at 2.163, 3 Au at 2.216, 3 Au at 3.549", "bader_charge_e": -0.5, "segregation_on_the_coarser_mesh_eV": -0.039}}, {"height_ang": -1.75, "segregation_energy_eV": {"r2SCAN": -0.081, "PBEsol": -0.094, "RPBE": -0.069}, "r2SCAN": {"neighbours_ang": "1 Au at 2.031, 3 Au at 2.036, 3 Au at 3.394, 6 Au at 3.443, 3 Au at 3.511", "bader_charge_e": -0.3, "segregation_on_the_coarser_mesh_eV": -0.077}}, {"height_ang": -3.01, "segregation_energy_eV": {"r2SCAN": -0.036}, "r2SCAN": {"neighbours_ang": "4 Au at 2.033, 3 Au at 3.396, 6 Au at 3.446, 3 Au at 3.494", "bader_charge_e": -0.3, "segregation_on_the_coarser_mesh_eV": -0.032}}, {"height_ang": 4.16, "segregation_energy_eV": {"r2SCAN": -0.004}, "r2SCAN": {"neighbours_ang": "4 Au at 2.032, 3 Au at 3.393, 6 Au at 3.444, 3 Au at 3.492", "bader_charge_e": -0.3, "segregation_on_the_coarser_mesh_eV": -0.002}}, {"height_ang": -5.97, "segregation_energy_eV": {"r2SCAN": 0.214}, "r2SCAN": {"neighbours_ang": "6 Au at 2.182", "bader_charge_e": -0.5, "segregation_on_the_coarser_mesh_eV": 0.219}}, {"height_ang": -6.54, "role": "the reference", "stands_at_eV": 0.0, "r2SCAN": {"neighbours_ang": "4 Au at 2.034, 3 Au at 3.393, 6 Au at 3.441, 3 Au at 3.501", "bader_charge_e": -0.3}}], "relaxation_volume_at_the_reference_from_the_cell's_pressure_r2SCAN_ang3": 13.8, "clean_fault_r2SCAN": {"energy_mJ_per_m2": 14.7, "expansion_along_the_normal_ang": 0.02, "volume_for_each_site_ang3": 17.6}, "perfect_crystal_r2SCAN": {"space_group": "Fm-3m (225)", "unstrained_cell_to_which_the_indices_refer": {"a_ang": 4.127, "b_ang": 4.127, "c_ang": 4.127, "alpha": 90.0, "beta": 90.0, "gamma": 90.0}, "bulk_modulus_at_fixed_shape_and_sites_GPa": 155}, "structures_r2SCAN": {"about": "The atoms are those nearest the guest, in Å from it, with z along the fault's normal.", "cell_ang": [[8.754, -5.054, 0.0], [0.0, 10.108, 0.0], [0.0, 0.0, 33.417]], "at_a_height_of_-1.75_ang": ["C 0.000 0.000 0.000", "Au 0.000 0.000 2.031", "Au 1.649 0.952 -0.719", "Au 0.000 -1.904 -0.719", "Au -1.649 0.952 -0.719", "Au -2.883 -1.665 -0.661", "Au 2.883 -1.665 -0.661", "Au 0.000 3.329 -0.661", "Au 1.488 2.540 1.785", "Au 2.944 0.019 1.785", "Au -1.455 -2.559 1.785", "Au 1.455 -2.559 1.785", "Au -2.944 0.019 1.785", "Au -1.488 2.540 1.785", "Au -1.460 -0.843 -3.080", "Au 1.460 -0.843 -3.080", "Au 0.000 1.685 -3.080", "Au 1.488 0.859 4.254", "Au 0.000 -1.718 4.254", "Au 1.455 -4.301 -0.662", "Au -2.997 3.410 -0.662", "Au -1.488 0.859 4.254", "Au 2.975 1.717 -3.102", "Au 0.000 -3.435 -3.102", "Au -2.975 1.717 -3.102", "Au -4.347 -2.509 1.760", "Au 0.000 5.019 1.760", "Au 4.347 -2.509 1.760", "Au -2.900 -1.674 4.166", "Au 2.900 -1.674 4.166"], "at_the_reference": ["C 0.000 0.000 0.000", "Au 0.000 0.000 2.032", "Au -1.650 0.953 -0.715", "Au 0.000 -1.905 -0.715", "Au 1.650 0.953 -0.715", "Au -2.885 -1.666 -0.643", "Au 2.885 -1.666 -0.643", "Au 0.000 3.331 -0.643", "Au 1.482 2.537 1.793", "Au 2.938 0.015 1.793", "Au -1.456 -2.552 1.793", "Au 1.456 -2.552 1.793", "Au -2.938 0.015 1.793", "Au -1.482 2.537 1.793", "Au -1.461 -0.843 -3.068", "Au 0.000 1.687 -3.068", "Au 1.461 -0.843 -3.068", "Au -2.997 3.410 -0.641", "Au 1.455 -4.301 -0.641", "Au -1.487 -0.859 4.253", "Au 0.000 1.717 4.253", "Au 1.487 -0.859 4.253", "Au 2.979 1.720 -3.089", "Au 0.000 -3.440 -3.089", "Au -2.979 1.720 -3.089", "Au -4.351 -2.512 1.773", "Au 0.000 5.024 1.773", "Au 4.351 -2.512 1.773", "Au 2.915 1.683 4.177", "Au 0.000 -3.366 4.177"]}, "run_times": ["r²SCAN relaxation of the perfect crystal, in VASP (1 atoms): 424 s on 16 vCPUs (AMD EPYC).", "r²SCAN relaxation of a fault, with single points of it and of the perfect crystal, in VASP (14 atoms): 2,223 s on 32 vCPUs (AMD EPYC).", "a search of a guest's sites and forms on the learned potential PET-MAD (168 atoms): 36 s on 16 vCPUs (Intel Xeon).", "r²SCAN runs of the wide cell without a guest, in VASP, 2 runs (168 atoms): 11,284 to 20,557 s each on 32 vCPUs (AMD EPYC).", "r²SCAN relaxation and single point of a guest at one site, in VASP, 6 runs (169 atoms): 26,811 to 45,850 s each on 32 vCPUs (AMD EPYC, Intel Xeon).", "PBEsol search for the perfect crystal's volume, in VASP (1 atoms): 59 s on 16 vCPUs (Intel Xeon).", "PBEsol single points on r²SCAN's structures, in VASP, 2 runs (169 atoms): 7,443 to 21,126 s each on 32 vCPUs (AMD EPYC, Intel Xeon).", "RPBE search for the perfect crystal's volume, in VASP (1 atoms): 77 s on 16 vCPUs (Intel Xeon).", "RPBE single points on r²SCAN's structures, in VASP, 2 runs (169 atoms): 9,040 to 15,120 s each on 32 vCPUs (AMD EPYC)."]}